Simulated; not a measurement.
{"film": "amorphous In–Ga–Zn oxide (In:Ga:Zn = 1:4:1)", "defect": "two H in an oxygen vacancy", "series": "Pairs of H in oxygen vacancies in amorphous In–Ga–Zn oxide (In:Ga:Zn = 1:4:1), from site to site", "method": "Plane-wave PAW DFT in our DFT code, at the one k-point (¼, ¼, ¼) and at the film's own fixed lattice. r²SCAN found the structures, with the middle of a smooth cutoff at 330 eV in the searches and then at 540 eV. HSE06, DD-PBE0 and HISS are single points at those structures, at 510 eV. DD-PBE0 has 1/ε∞ = 0.294 of exact exchange, by the film's calculated ε∞, and HISS is a double range-separated hybrid. An even number of electrons was relaxed without spin, and then tested for a lower magnetic state in r²SCAN, but in the hybrids only at saddles with a narrow gap. \"HSE06, relaxed\" is no single point, but has each structure converged again in HSE06. At each charge DFT relaxed starting structures about the site, and for a full shell that stayed there a learned potential proposed more. The lowest form at the site was taken, which needn't be the lowest in the cell. Where hops were searched, it then settled, step by step, into any lower minimum that it reaches with its electrons kept, either over less than 0.2 eV or, if that minimum is no hop away, by a way no higher than its lowest hop. Values are for the settled form unless they say otherwise. At charge 0 only forms with both H on metals were searched, and others may lie lower. At +2, which was searched less widely, the pair is H₂, or one H on metal with a hydroxyl near it. A hop moves an O or H by over 1.5 Å to another site, or changes what an H is bonded to. It keeps any trapped electrons at every minimum and saddle on its way, and in r²SCAN has a barrier back of at least 0.15 eV. Its barrier is r²SCAN's highest saddle over the start, with no zero-point energy or correction for images. Where it has several, those within 0.1 eV of that one were tested too, and some lower ones, as where its prefactor is large. Its rate adds the waiting time over any of them that lengthens the wait by a quarter or more in some method. An untested one may still be the slowest. A rate is along that one way, and counts no time in any minimum but the start. A hop's end may fall further. A single hop may be undone, so these aren't the activation energies of diffusion. Climbing-image nudged elastic bands (NEBs) ran towards the likeliest neighbouring minima. A saddle was sought at each hump, and any that converged was relaxed down both sides, until saddles, or NEBs with no hump, joined the two ends, or a few rounds had run. The lowest hops found are given, with each sort of end in turn. Rates are from harmonic transition-state theory with quantum modes and no thermal expansion, times Skodje and Truhlar's tunnelling factor for a parabolic barrier. A prefactor is one saddle's rate divided by exp(−barrier/kT), so it includes the zero-point energy, which the barrier leaves out. Every method's rate has r²SCAN's prefactor, in which any other mode within 15 cm⁻¹ of zero counts as 15. The modes are the whole cell's, at the lower cutoff. Structures and charges are r²SCAN's. In, Ga and Zn count as bonded to O within 2.65, 2.35 and 2.5 Å, and to H within 2.45, 2.2 and 2.25. A bond to O is broken or made if it passes that by 0.15 Å on both sides. Coordinates are in Å from the O, the vacant site, the H or the middle of two H.", "film's_making": "The film is modelled by 8 cubic, periodic and stoichiometric cells of 174 atoms, with no surface and no hydrogen of their own. A learned potential cooled each from a melt, at 10 K/ps from 1,900 to 700 K, at no pressure. r²SCAN relaxed the cells to zero pressure, though a cube keeps a shear stress of about 1 GPa, and aged them: it put a vacancy (neutral, and +2) or a proton at each O, or a hydride beside each metal atom, relaxed, undid that and relaxed again, and kept any form that was over 0.04 eV lower with no O–O or metal–metal bond. A wider search can still find lower ones. A sputtered or ALD film isn't made so, and its structure may differ.", "known_errors": "At 34 sites r²SCAN's search was repeated with twice the effort and another seed. Of their 50 lowest barriers, 37 stayed within 0.05 eV. The rest moved by a median of 24%, and three several-fold, mostly as the defect began in another form. At the full cutoff and with opposite finite differences, 12 hops' r²SCAN prefactors moved by 0.08 of a decade (root mean square; 20%), but the harmonic approximation itself wasn't tested. Converged again in cells eight times as large, in r²SCAN at the lower cutoff, 61 barriers moved by 0.10 eV (root mean square; 12% of their mean), and most where the defect rearranges the film widely. Nine more had saddles whose filled level lay over r²SCAN's conduction edge or within 0.3 eV of it, and at least four of those ionised. Even with their electrons kept at the defect, the nine fell by 25% on average (17% in HSE06 at those structures), and two by over 75%. At the same structures, 31 r²SCAN barriers differed in VASP by 0.05 eV (root mean square; 6%). Against the RPA at the same structures, 36 barriers of defects with H were on average 12% lower in r²SCAN, and 7 to 8% in HSE06 and DD-PBE0, while HISS's scattered by 12%. For 24 of bare vacancies, the root mean square difference was 5% in HSE06 and DD-PBE0, 10% in r²SCAN and 14% in HISS.", "lab_check": "We found no measured barrier or rate that is known to be this defect's, so these values are unchecked. Models of films' anneals and transistors' drift that were built on like calculations have missed their tests against measurements.", "cell": {"atoms": "In12 Ga48 Zn12 O102", "side_Å": 12.86, "film's_density_g/cm³": 5.53}, "site": "cell 5, site 133 (Ga3Zn), an O that was chosen at random, apart from its cell's others", "charges": [{"charge": "0", "start": {"vacant_O_site_in_the_perfect_film": {"its_metals_(and_how_many_O_each_has)": "Ga at 1.85 Å (4 O), Ga at 1.90 Å (5 O), Ga at 2.13 Å (5 O), Zn at 2.20 Å (5 O)", "Bader_charge_e": -1.32, "electron's_potential_energy_over_the_mean_at_O_eV": 0.06}, "hydrogen_is": "two H on metals", "hydrogen": [{"nearest_O_Å": 2.491, "its_metals": "Ga at 1.62 Å (3 O), Ga at 1.79 Å (4 O)", "other_H_Å": 3.258, "Bader_charge_e": -0.47}, {"nearest_O_Å": 2.463, "its_metals": "Ga at 1.66 Å (5 O), Zn at 1.86 Å (5 O)", "other_H_Å": 3.258, "Bader_charge_e": -0.46}]}, "search": "31 relaxations at neighbouring places, 14 NEBs and 25 saddles", "ionising": "It can give electrons to the conduction band, as it becomes one H on metal and a hydroxyl. In r²SCAN the lowest such way found has its top 1.60 eV over the start. That is only an upper bound, and has no rate, since the band lies well over its true edge at this k-point.", "hops": [{"hop": "H moves among the metals", "saddles_on_the_way": 1, "H_moves_Å": [0.45, 2.34], "film's_change": {"furthest_move": "O by 0.60 Å", "move_over_0.5_Å": "1 O and 2 Zn", "bonds_broken": "1 Zn–O"}, "saddle": {"its_unstable_mode_moves_most": "H", "hydrogen": [{"nearest_O_Å": 2.588, "its_metals": "Ga at 1.61 Å (3 O), Ga at 1.80 Å (4 O)", "other_H_Å": 2.448, "Bader_charge_e": -0.46}, {"nearest_O_Å": 2.481, "its_metals": "Zn at 1.57 Å (5 O)", "other_H_Å": 2.448, "Bader_charge_e": -0.4}], "atoms_within_3.5_Å_of_the_moving_H_xyz": "H 0.00 0.00 0.00; Zn 0.12 0.55 -1.47; H 1.24 1.93 0.85; O 0.38 -1.67 -1.80; O -1.06 1.27 1.90; Zn 1.55 -1.98 -0.17; O 1.10 -1.60 1.67; O -0.85 2.22 -1.28; Ga -1.54 -1.76 -1.35; O -1.66 -2.14 0.48; Ga -1.29 2.46 0.50; Ga 0.87 1.47 2.56; O 2.05 1.33 -1.88; Ga -0.34 -2.71 1.68; O -1.95 -0.31 -2.56; Ga 2.37 2.20 -0.26; Ga -2.10 -0.13 2.68", "imaginary_wavenumber_cm⁻¹": 147}, "end": {"hydrogen_is": "two H on metals", "hydrogen": [{"nearest_O_Å": 2.48, "its_metals": "Ga at 1.61 Å (3 O), Ga at 1.83 Å (4 O)", "other_H_Å": 2.197, "Bader_charge_e": -0.46}, {"nearest_O_Å": 2.504, "its_metals": "Zn at 1.65 Å (4 O), Zn at 1.75 Å (3 O)", "other_H_Å": 2.197, "Bader_charge_e": -0.46}]}, "end_over_the_start_eV": {"r²SCAN": 0.21, "HSE06": 0.21, "DD-PBE0": 0.19, "HISS": 0.13, "HSE06, relaxed": 0.21}, "barrier_eV": {"r²SCAN": 0.4, "HSE06": 0.44, "DD-PBE0": 0.45, "HISS": 0.45, "HSE06, relaxed": 0.44}, "barrier's_range_across_methods": {"eV": 0.05, "percent_of_their_mean": 11}, "zero-point_change_eV": -0.03, "rates": {"100 °C": {"prefactor_THz": 9.0, "log10_of_the_rate_per_second": {"r²SCAN": 7.6, "HSE06": 7.0, "DD-PBE0": 6.9, "HISS": 6.9, "HSE06, relaxed": 7.0}, "range_in_decades": 0.7, "H's_rate_over_D's": 1.3}, "250 °C": {"prefactor_THz": 8.1, "log10_of_the_rate_per_second": {"r²SCAN": 9.1, "HSE06": 8.7, "DD-PBE0": 8.6, "HISS": 8.6, "HSE06, relaxed": 8.7}, "range_in_decades": 0.5, "H's_rate_over_D's": 1.2}, "400 °C": {"prefactor_THz": 7.8, "log10_of_the_rate_per_second": {"r²SCAN": 9.9, "HSE06": 9.6, "DD-PBE0": 9.5, "HISS": 9.6, "HSE06, relaxed": 9.6}, "range_in_decades": 0.4, "H's_rate_over_D's": 1.2}}}, {"hop": "H moves among the metals", "saddles_on_the_way": 1, "H_moves_Å": [0.2, 2.14], "film's_change": {"furthest_move": "O by 1.16 Å", "move_over_0.5_Å": "3 O", "bonds_broken": "1 Ga–O"}, "saddle": {"its_unstable_mode_moves_most": "H", "hydrogen": [{"nearest_O_Å": 2.497, "its_metals": "Ga at 1.61 Å (3 O), Ga at 1.86 Å (4 O)", "other_H_Å": 3.379, "Bader_charge_e": -0.47}, {"nearest_O_Å": 2.39, "its_metals": "Ga at 1.84 Å (4 O), Ga at 2.18 Å (5 O)", "other_H_Å": 3.379, "Bader_charge_e": -0.48}], "atoms_within_3.5_Å_of_the_moving_H_xyz": "H 0.00 0.00 0.00; Ga -0.52 0.16 1.76; Ga -0.11 -1.40 -1.67; O -0.26 -2.37 -0.02; O 0.51 1.82 1.52; O -2.27 -0.34 1.22; Zn 1.44 0.93 -2.17; O -2.15 1.58 -0.95; Ga 0.23 2.89 0.06; O 1.83 -0.97 -2.06; O 0.08 -1.49 2.52; Ga 1.14 -2.44 1.19; O -2.07 -1.36 -1.61; O 2.47 -1.19 1.11; Ga -2.25 -2.05 0.22; O -0.45 0.05 -3.07; O 0.63 2.53 -1.71; Ga -2.16 0.57 -2.50; H 2.63 2.10 0.25; Ga -3.22 1.08 0.48", "imaginary_wavenumber_cm⁻¹": 226}, "end": {"hydrogen_is": "two H on metals", "hydrogen": [{"nearest_O_Å": 2.446, "its_metals": "Ga at 1.58 Å (3 O), Ga at 2.00 Å (4 O)", "other_H_Å": 3.258, "Bader_charge_e": -0.47}, {"nearest_O_Å": 2.124, "its_metals": "Ga at 1.51 Å (3 O)", "other_H_Å": 3.258, "Bader_charge_e": -0.32}]}, "end_over_the_start_eV": {"r²SCAN": 0.45, "HSE06": 0.46, "DD-PBE0": 0.45, "HISS": 0.39, "HSE06, relaxed": 0.45}, "barrier_eV": {"r²SCAN": 0.84, "HSE06": 0.9, "DD-PBE0": 0.94, "HISS": 1.06, "HSE06, relaxed": 0.9}, "barrier's_range_across_methods": {"eV": 0.21, "percent_of_their_mean": 23}, "zero-point_change_eV": -0.08, "rates": {"100 °C": {"prefactor_THz": 20.0, "log10_of_the_rate_per_second": {"r²SCAN": 1.9, "HSE06": 1.1, "DD-PBE0": 0.6, "HISS": -1.0, "HSE06, relaxed": 1.1}, "range_in_decades": 2.9, "H's_rate_over_D's": 1.7}, "250 °C": {"prefactor_THz": 12.0, "log10_of_the_rate_per_second": {"r²SCAN": 5.0, "HSE06": 4.4, "DD-PBE0": 4.0, "HISS": 2.9, "HSE06, relaxed": 4.4}, "range_in_decades": 2.1, "H's_rate_over_D's": 1.4}, "400 °C": {"prefactor_THz": 9.5, "log10_of_the_rate_per_second": {"r²SCAN": 6.7, "HSE06": 6.2, "DD-PBE0": 5.9, "HISS": 5.1, "HSE06, relaxed": 6.2}, "range_in_decades": 1.6, "H's_rate_over_D's": 1.3}}}, {"hop": "from two H on metals to one H on metal and a hydroxyl", "saddles_on_the_way": 1, "H_moves_Å": [2.91, 0.09], "film's_change": {"furthest_move": "Zn by 1.01 Å", "move_over_0.5_Å": "1 Zn and 1 O", "bonds_broken": "4 Zn–O", "bonds_made": "2 Zn–O"}, "saddle": {"its_unstable_mode_moves_most": "H", "hydrogen": [{"nearest_O_Å": 1.557, "its_metals": "Ga at 1.90 Å (4 O), Ga at 2.12 Å (3 O)", "other_H_Å": 2.673, "Bader_charge_e": -0.05}, {"nearest_O_Å": 2.501, "its_metals": "Ga at 1.65 Å (5 O), Zn at 1.84 Å (5 O)", "other_H_Å": 2.673, "Bader_charge_e": -0.45}], "atoms_within_3.5_Å_of_the_moving_H_xyz": "H 0.00 0.00 0.00; O -0.11 -1.52 0.31; Ga -0.16 1.11 1.53; Ga 1.03 1.55 -1.01; O 1.47 0.20 2.03; O -2.21 0.95 0.98; H -2.26 -0.62 -1.28; Zn 0.55 -2.44 -1.26; O 2.62 0.60 -0.81; Zn -1.22 0.13 -2.59; O 0.89 0.84 -2.76; Ga 2.92 -0.03 0.92; Ga -1.31 -2.84 0.81; Ga -2.45 2.14 -0.40; O -0.61 -1.78 -2.76; O -0.79 0.52 3.21; O -1.85 1.86 -2.13", "imaginary_wavenumber_cm⁻¹": 1342}, "end": {"hydrogen_is": "one H on metal and a hydroxyl", "hydrogen": [{"nearest_O_Å": 0.991, "next_O_Å": 1.65, "between_those_O_Å": 2.63, "nearest_O's_metals": "Ga at 1.85 Å (5 O), Zn at 1.96 Å (4 O)", "other_H_Å": 3.539, "Bader_charge_e": 0.64}, {"nearest_O_Å": 2.481, "its_metals": "Ga at 1.66 Å (5 O), Zn at 1.82 Å (5 O)", "other_H_Å": 3.539, "Bader_charge_e": -0.45}], "trapped_electrons": {"of_the_highest_filled_level": "Ga with 3 O has 24% (and gains 0.70 e), Ga with 4 O has 17% (and gains 0.49 e)", "closest_of_those_metals": "Ga–Ga at 2.60 Å, against 3.24 in the perfect film"}}, "end_over_the_start_eV": {"r²SCAN": -0.61, "HSE06": -0.7, "DD-PBE0": -0.67, "HISS": -0.6, "HSE06, relaxed": -0.7}, "barrier_eV": {"r²SCAN": 1.48, "HSE06": 1.55, "DD-PBE0": 1.64, "HISS": 1.85, "HSE06, relaxed": 1.55}, "barrier's_range_across_methods": {"eV": 0.38, "percent_of_their_mean": 23}, "zero-point_change_eV": -0.12, "rates": {"100 °C": {"prefactor_THz": 2500.0, "log10_of_the_rate_per_second": {"r²SCAN": -4.5, "HSE06": -5.6, "DD-PBE0": -6.8, "HISS": -9.6, "HSE06, relaxed": -5.6}, "range_in_decades": 5.1, "H's_rate_over_D's": 5.2}, "250 °C": {"prefactor_THz": 530.0, "log10_of_the_rate_per_second": {"r²SCAN": 0.5, "HSE06": -0.2, "DD-PBE0": -1.1, "HISS": -3.1, "HSE06, relaxed": -0.3}, "range_in_decades": 3.6, "H's_rate_over_D's": 2.5}, "400 °C": {"prefactor_THz": 300.0, "log10_of_the_rate_per_second": {"r²SCAN": 3.4, "HSE06": 2.8, "DD-PBE0": 2.2, "HISS": 0.6, "HSE06, relaxed": 2.8}, "range_in_decades": 2.8, "H's_rate_over_D's": 2.0}}}]}], "note_on_the_runs": "A run of rough relaxations has up to four, with the time of all and the steps of the longest.", "run_times": ["rough r²SCAN relaxations of a search, in our DFT code, 8 runs (175 atoms): 533 to 1,615 s each on 4 vCPUs (AMD EPYC, Intel Xeon).", "rough r²SCAN bands, with their saddles and descents, in our DFT code, 14 runs (175 atoms): 449 to 4,530 s each on 8 vCPUs (AMD EPYC, Intel Xeon).", "r²SCAN saddle search and single point, in our DFT code, 4 runs (175 atoms): 205 to 543 s each on 8 vCPUs (AMD EPYC).", "single points in HSE06, DD-PBE0, HISS, with the search for lower states, in our DFT code, 6 runs (175 atoms): 41 to 62 s each on one H100.", "HSE06 saddle search and single point, in our DFT code, 3 runs (175 atoms): 26 to 31 s each on one H100.", "r²SCAN relaxation and single point, in our DFT code, 3 runs (175 atoms): 222 to 452 s each on 8 vCPUs (Intel Xeon).", "HSE06 relaxation and single point, in our DFT code, 3 runs (175 atoms): 24 to 27 s each on one H100.", "the whole cell's rough r²SCAN force constants, by finite differences, in our DFT code, 4 runs (175 atoms): 207 to 224 s each on one H100."]}